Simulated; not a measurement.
{"formula": "BaZrCl6", "space_group": "C2/c", "property": "Bader charges", "method": {"name": "r²SCAN+rVV10, with Bader's analysis of the density", "program": "our DFT code", "known_error": "In our tests on over 100 crystals, our DFT code's and VASP's mean charges of an element differed by 0.01 e in the median, and by about 0.3 e at most, in perchlorates, where our DFT code's match a calculation with all the electrons."}, "notes": ["A Bader charge is not an oxidation state: in a salt it's usually smaller, and in an alloy it also counts how the atoms share the space.", "Our own script averages the atoms' charges, and gives any maximum of the density on a bond between two like atoms of a non-metal or metalloid to those atoms.", "The remaining notes are on the crystal's structure and ground state.", "The gap of a halide in r²SCAN+rVV10 is typically 25 to 35% too narrow, by our tests."], "values": {"mean_charges_e": {"Ba": 1.63, "Zr": 2.44, "Cl": -0.68}, "mean_basin_volumes_Å3": {"Ba": 26.0, "Zr": 11.5, "Cl": 31.7}}, "structure": {"cell": {"a": 10.017, "b": 8.471, "c": 10.748, "beta": 92.07}, "sites": [["Ba", "4e", 0, 0.5244, 0.25], ["Zr", "4c", 0.25, 0.25, 0], ["Cl", "8f", 0.0283, 0.1736, 0.918], ["Cl", "8f", 0.1781, 0.4699, 0.501], ["Cl", "8f", 0.1827, 0.214, 0.2184]], "relaxed_in": "r²SCAN+rVV10", "starting_structure": "a guess, made by putting other elements into another crystal's structure, and relaxing or resizing it with learned potentials"}, "ground_state": {"method": "r²SCAN+rVV10", "program": "our DFT code", "energy_above_hull_meV_per_atom": 0, "magnetic_order": "none"}, "run_times": {"this_property": ["Our DFT code, r²SCAN+rVV10 single point with Bader charges (16 atoms, 96 k-points): 16 s on 16 vCPUs (Intel Xeon)."]}}